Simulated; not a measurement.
{"title": "Diffusion of F through Ni₂Si, as an interstitial", "series": ["F in silicides, between the sites", "Light impurities in Ni₂Si, between the sites"], "method": "Plane-wave PAW DFT in VASP 6.6.1, in a neutral periodic cell of the ideal crystal, of fixed size, with no spin–orbit coupling. The supercells have no spin, though PBEsol tested the guest's main structures for a moment. The learned potentials PET-MAD-S 1.6 and PET-OMAD-S 1.0 proposed structures and shaped the optimiser's steps, and give none of the values. r²SCAN relaxed them with quicker settings: a coarse 2×2×2 k-mesh, a smearing of 0.2 eV, a cutoff of 400 eV, and softer PAW datasets, some with fewer semicore shells. Those also gave the guest's force constants, by central differences with the host held still. Its final energies are single points at 500 eV, with the recommended or harder datasets, on a 6×6×5 mesh in the coarse mesh's density (Harris's energy), extrapolated from a smearing of 0.1 eV to none. For those each structure was given any symmetry that it had within 0.1 Å, and stretched to those datasets' lattice, which was relaxed at 800 eV. r²SCAN+rVV10, PBEsol and RPBE gave single points at those structures on the coarse mesh, stretched to each one's own lattice (for r²SCAN+rVV10 only to first order, by the pressure), and take r²SCAN's correction for the mesh and its force constants. Each relaxed its own gases and elements.", "search": "Between them the potentials found 26 forms and tried 140 paths. r²SCAN's runs on those that could matter numbered 49 for single points, 2 for relaxations and 7 for searches for saddles. Each new saddle that converged was followed down to its ends. Twenty random cases were searched again, harder and from another seed but with the same potentials. They gave no path that was over 0.02 eV (1%) lower. The guest may push out a host atom that stays near, but the crystal has no other defect. In a real film, grain boundaries are often much faster than the lattice.", "definitions": "A migration barrier is the highest saddle of the lowest path found on which the guest can travel without end in those directions, over its lowest form. Directions are on the conventional cell's three axes. The diffusivity is a lone interstitial's, from harmonic transition-state theory for each hop found, summed over the crystal's network of them. It counts only the guest's own vibrations, and leaves out the host's, tunnelling, recrossing, expansion, melting and changes of phase. The theory fails where a barrier is under a few kT, and an error of 0.1 eV is 0.75 decades at 400 °C. The activation energy and D₀ are those of the tangent to ln D against 1/kT. The permeability is the interstitials' steady flux times a film's thickness, with 1 bar of each named gas on one side and no guest on the other. It assumes a dilute solution, surfaces in equilibrium with the gases, and that no compound of the guest forms, so under a reactive gas it's only a coefficient, to be scaled down to the guest's real activity. A relaxation volume is the defect's swelling of the crystal at a fixed shape: the rise in the cell's pressure times its volume, over the bulk modulus for an even scaling of the perfect crystal. A free crystal's can differ much where the crystal is anisotropic or its atoms shift under pressure, and a small one even in sign. The strain energy is roughly what the even swelling would release, and hasn't been taken off.", "known_errors": "We found no sound measurement for this sort of guest and host, so these values are unchecked. In tests, a still finer mesh moved barriers by up to 0.04 eV (3%) in eight cases, harder datasets at 600 eV by up to 0.01 eV (1%) in six, and a self-consistent density by as much in five. The fine mesh's own correction can be 0.2 eV (about 10%), so the path that the coarse one chose may not be quite the lowest. The cell's size wasn't tested. Relaxation volumes come from the coarse mesh, and were up to 12% off for five interstitials, and probably about 20% for copper's vacancy, though one doubtful test gave 50%. A hop that seemed to lie well under the highest had only one single point, which can miss its top.", "host": {"name": "Ni₂Si", "structure": "Co₂Si type", "space_group": "Pnma (62)", "r²SCAN lattice constants, Å": [4.942, 3.697, 7.008], "r²SCAN bulk modulus, under a uniform stretch with no relaxation, GPa": 226, "supercell": "96 sites, about 10 Å or more from their images", "formation energy, eV per atom": {"r²SCAN": -0.54, "r²SCAN+rVV10": -0.55, "PBEsol": -0.63, "RPBE": -0.52}, "r²SCAN mean Bader charges, e": {"Ni": -0.29, "Si": 0.57}}, "traps": "In r²SCAN, the Ni vacancy binds this guest by 1.96 eV. In r²SCAN, the Si vacancy binds this guest by 2.08 eV. With vacancies in equilibrium, r²SCAN has at most about 10^-6 of the guests as interstitials at 400 °C. So a measured diffusivity would be that much lower, unless the guest moves faster with vacancies, which wasn't calculated. Such traps lower the effective diffusivity, but not the steady permeation by interstitials.", "values": {"migration barrier along [0 1 0], eV": {"static": {"r²SCAN": 0.35, "r²SCAN+rVV10": 0.36, "PBEsol": 0.34, "RPBE": 0.26}, "with zero-point energies": {"r²SCAN": 0.35, "r²SCAN+rVV10": 0.35, "PBEsol": 0.33, "RPBE": 0.25}}, "migration barrier in all three dimensions, eV": {"static": {"r²SCAN": 0.75, "r²SCAN+rVV10": 0.76, "PBEsol": 0.65, "RPBE": 0.63}, "with zero-point energies": {"r²SCAN": 0.72, "r²SCAN+rVV10": 0.73, "PBEsol": 0.63, "RPBE": 0.6}}, "agreement": "r²SCAN, r²SCAN+rVV10, PBEsol and RPBE put the lowest static barrier from 0.26 to 0.36 eV, a spread of 29% of r²SCAN's value.", "diffusivity in the fastest direction": {"direction, in r²SCAN at 400 °C": "along [0 1 0]", "log₁₀ D, with D in m²/s": {"100 °C": {"r²SCAN": -11.8, "r²SCAN+rVV10": -11.9, "PBEsol": -11.6, "RPBE": -10.5}, "400 °C": {"r²SCAN": -9.7, "r²SCAN+rVV10": -9.7, "PBEsol": -9.5, "RPBE": -9.0}, "800 °C": {"r²SCAN": -8.7, "r²SCAN+rVV10": -8.7, "PBEsol": -8.6, "RPBE": -8.2}}, "activation energy at 400 °C, eV": {"r²SCAN": 0.36, "r²SCAN+rVV10": 0.36, "PBEsol": 0.34, "RPBE": 0.26}, "log₁₀ D₀ at 400 °C, with D₀ in m²/s": {"r²SCAN": -7.0, "r²SCAN+rVV10": -7.0, "PBEsol": -7.0, "RPBE": -7.0}}, "diffusivity in the slowest direction": {"direction, in r²SCAN at 400 °C": "along [1 0 0]", "log₁₀ D, with D in m²/s": {"100 °C": {"r²SCAN": -16.5, "r²SCAN+rVV10": -16.6, "PBEsol": -15.3, "RPBE": -14.8}, "400 °C": {"r²SCAN": -12.1, "r²SCAN+rVV10": -12.1, "PBEsol": -11.5, "RPBE": -11.2}, "800 °C": {"r²SCAN": -10.1, "r²SCAN+rVV10": -10.1, "PBEsol": -9.8, "RPBE": -9.6}}, "activation energy at 400 °C, eV": {"r²SCAN": 0.73, "r²SCAN+rVV10": 0.73, "PBEsol": 0.62, "RPBE": 0.6}, "log₁₀ D₀ at 400 °C, with D₀ in m²/s": {"r²SCAN": -6.6, "r²SCAN+rVV10": -6.6, "PBEsol": -6.8, "RPBE": -6.7}}, "log₁₀ of the permeability in the fastest direction, in atoms m⁻¹ s⁻¹": {"under F₂": {"100 °C": {"r²SCAN": -1.8, "r²SCAN+rVV10": -1.7, "PBEsol": -4.9, "RPBE": -3.5}, "400 °C": {"r²SCAN": 6.8, "r²SCAN+rVV10": 6.9, "PBEsol": 5.1, "RPBE": 5.9}, "800 °C": {"r²SCAN": 10.9, "r²SCAN+rVV10": 11.0, "PBEsol": 9.8, "RPBE": 10.3}}, "under HF and H₂": {"100 °C": {"r²SCAN": -39.3, "r²SCAN+rVV10": -39.0, "PBEsol": -42.0, "RPBE": -39.2}, "400 °C": {"r²SCAN": -14.1, "r²SCAN+rVV10": -14.0, "PBEsol": -15.6, "RPBE": -14.0}, "800 °C": {"r²SCAN": -2.3, "r²SCAN+rVV10": -2.2, "PBEsol": -3.3, "RPBE": -2.3}}}}, "the lowest form, in r²SCAN": {"form": "The guest lies 1.3 Å from the nearest site, which is one of Si.", "guest's nearest atoms' distances, Å": {"Si": [1.73], "Ni": [2.04, 2.13, 2.14]}, "guest's Bader charge, e": -0.92, "guest's Bader volume, Å³": 8.2, "quanta of the guest's vibrations, meV": [30, 39, 51], "relaxation volume, Å³": 13.1, "strain energy of the fixed cell, eV": 0.12, "atoms around the guest (x y z from it, Å)": "Si -1.09 -0.90 -1.01; Ni 0.11 -0.91 1.82; Ni 0.60 1.25 -1.61; Ni -1.71 1.16 0.55; Si 1.70 1.15 1.03; Ni 2.19 -0.73 -0.38; Ni 0.52 -2.56 -1.39; Ni -1.34 -2.61 0.45; Ni -1.95 1.05 -2.04; Si 1.36 -2.57 0.83; Si -0.81 2.86 -0.76; Ni 0.10 2.81 1.43; Si -1.14 1.07 2.76; Ni -0.49 -0.76 -3.10; Si 1.75 -0.75 -2.64; Ni -3.16 -0.76 -0.34; Ni -2.40 -0.78 2.11; Ni 2.57 -0.76 2.13"}, "the highest saddle for travel along [0 1 0], in r²SCAN": {"on a hop in which": "the guest moves 1.54 Å", "form": "The guest lies 1.07 Å from the nearest site, which is one of Si.", "guest's nearest atoms' distances, Å": {"Si": [1.67], "Ni": [2.02, 2.11]}, "guest's Bader charge, e": -0.93, "guest's Bader volume, Å³": 8.0, "quanta of the guest's vibrations across the path, meV": [37, 67], "relaxation volume, Å³": 13.7, "strain energy of the fixed cell, eV": 0.13, "atoms around the guest (x y z from it, Å)": "Si -1.41 0.00 -0.89; Ni -0.06 0.00 2.02; Ni 2.10 0.00 -0.21; Ni 0.39 1.99 -1.23; Ni 0.39 -1.99 -1.23; Si 1.35 -1.87 1.12; Si 1.35 1.87 1.12; Ni -1.69 1.86 0.64; Ni -1.69 -1.86 0.64; Si 1.61 0.00 -2.46; Ni -0.64 0.00 -2.93; Ni 2.39 0.00 2.31; Ni -3.42 0.00 -0.13; Ni -2.12 1.88 -1.93; Ni -2.12 -1.88 -1.93; Ni -2.59 0.00 2.30"}, "the highest saddle for travel in all three dimensions, in r²SCAN": {"on a hop in which": "the guest moves 1.06 Å and an atom of Ni moves 0.88 Å", "form": "The guest lies 1.5 Å from the nearest site, which is one of Si.", "guest's nearest atoms' distances, Å": {"Si": [1.85, 2.0], "Ni": [2.0, 2.19, 2.19, 2.31]}, "guest's Bader charge, e": -0.95, "guest's Bader volume, Å³": 8.1, "quanta of the guest's vibrations across the path, meV": [28, 37], "relaxation volume, Å³": 13.7, "strain energy of the fixed cell, eV": 0.13, "atoms around the guest (x y z from it, Å)": "Si -1.18 0.00 -1.43; Si 1.88 0.00 0.69; Ni -1.43 0.00 1.40; Ni 0.37 -2.15 0.13; Ni 0.37 2.15 0.13; Ni 1.56 0.00 -1.70; Ni -2.16 1.88 -0.56; Ni -2.16 -1.88 -0.56; Ni 0.76 0.00 2.89; Si -0.55 -1.87 2.33; Si -0.55 1.87 2.33; Ni -0.30 1.84 -2.40; Ni -0.30 -1.84 -2.40; Ni 2.81 -1.85 -0.56; Ni 2.81 1.85 -0.56; Ni 2.22 1.86 1.89; Ni 2.22 -1.86 1.89"}, "path": {"about": "These hops can be repeated without end, with any steps between forms that differ by under 0.35 Å, which are taken to have no barrier and aren't listed. Energies here are r²SCAN's with the quicker settings, which can be 0.1 eV or more off, over form A, which is the lowest. A form with no energy wasn't fully relaxed in DFT, and its shape may be a learned potential's.", "forms": {"A": {"energy, eV": 0.0, "form": "The guest lies 1.3 Å from the nearest site, which is one of Si.", "guest's nearest atoms' distances, Å": {"Si": [1.73], "Ni": [2.04, 2.13, 2.14]}}}, "hops": [{"from": "A", "to": "A", "in which": "the guest moves 0.69 Å", "top, eV": 0.07}, {"from": "A", "to": "A", "in which": "the guest moves 1.54 Å", "top, eV": 0.37}]}, "run_times": ["a perfect crystal, relaxed in r²SCAN in VASP, 4 runs (1 to 12 atoms): 64 to 1,853 s each on 32 vCPUs (AMD EPYC, Intel Xeon).", "a perfect crystal, relaxed in PBEsol in VASP, 3 runs (1 to 12 atoms): 35 to 659 s each on 32 vCPUs (AMD EPYC, Intel Xeon).", "a perfect crystal, relaxed in RPBE in VASP, 3 runs (1 to 12 atoms): 33 to 1,436 s each on 32 vCPUs (AMD EPYC, Intel Xeon).", "a perfect crystal, relaxed in r²SCAN+rVV10 in VASP, 3 runs (1 to 12 atoms): 77 to 718 s each on 32 vCPUs (AMD EPYC, Intel Xeon).", "a reference gas, relaxed in r²SCAN in VASP, with its vibrations, 3 runs (2 atoms): 197 to 355 s each on 16 vCPUs (AMD EPYC, Intel Xeon).", "a reference gas, relaxed in PBEsol in VASP, with its vibrations, 3 runs (2 atoms): 142 to 195 s each on 16 vCPUs (AMD EPYC, Intel Xeon).", "a reference gas, relaxed in RPBE in VASP, with its vibrations, 3 runs (2 atoms): 90 to 153 s each on 16 vCPUs (AMD EPYC).", "a reference gas, relaxed in r²SCAN+rVV10 in VASP, with its vibrations, 3 runs (2 atoms): 550 to 829 s each on 16 vCPUs (AMD EPYC).", "single points in r²SCAN and r²SCAN+rVV10 in VASP, with Bader charges by critic2, and r²SCAN's levels on the fine mesh, 7 runs (96 to 97 atoms): 3,126 to 6,410 s each on 32 vCPUs (AMD EPYC, Intel Xeon).", "a PBEsol single point in VASP, on the coarse mesh, 7 runs (96 to 97 atoms): 372 to 655 s each on 16 vCPUs (AMD EPYC, Intel Xeon).", "a RPBE single point in VASP, on the coarse mesh, 7 runs (96 to 97 atoms): 492 to 768 s each on 16 vCPUs (AMD EPYC, Intel Xeon).", "a search for forms and paths with the learned potential PET-MAD-S 1.6, which only proposes structures (97 atoms): 1,479 s on 8 vCPUs (AMD EPYC).", "a search for forms and paths with the learned potential PET-OMAD-S 1.0, which only proposes structures (97 atoms): 618 s on 8 vCPUs (AMD EPYC).", "the choice of the next runs, with any further paths from the learned potential PET-MAD-S 1.6, 7 runs: 2 to 307 s each on 4 vCPUs (AMD EPYC, Intel Xeon).", "a r²SCAN single point in VASP, to screen a proposed structure, 49 runs (97 atoms): 422 to 1,208 s each on 16 vCPUs (AMD EPYC, Intel Xeon).", "a r²SCAN relaxation in VASP, with the guest's force constants, 2 runs (97 atoms): 1,626 to 4,527 s each on 32 vCPUs (AMD EPYC, Intel Xeon).", "a r²SCAN search for a saddle in VASP, with the guest's force constants and a descent to its ends, 6 runs (97 atoms): 1,888 to 8,493 s each on 32 vCPUs (AMD EPYC).", "a r²SCAN search for a saddle in VASP, from an elastic band, with the guest's force constants and a descent to its ends (97 atoms): 7,584 s on 32 vCPUs (Intel Xeon).", "PBEsol single points in VASP, with and without spin, 2 runs (97 atoms): 940 to 1,407 s each on 16 vCPUs (AMD EPYC)."]}